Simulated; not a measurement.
{"subject": "Diffusion of Si along the Σ7 (321)[-111] symmetric tilt boundary of Mo (bcc)", "series": ["Solutes and the host's own atoms diffusing along the Σ7 (321)[-111] symmetric tilt boundary of Mo (bcc), in which the moving element changes", "Diffusion of Si along grain boundaries of Mo (bcc), in which the boundary changes", "Diffusion of Si along the Σ7 (321)[-111] symmetric tilt boundary of metals, in which the host changes"], "method": "Plane-wave PAW r²SCAN, at a cutoff of 450 eV, with no spin–orbit coupling, zero-point energy, tunnelling or entropy. The periodic cell has 150 sites and one defect, 9.3 Å from its images. Its size is fixed, as are the atoms at its second boundary, 12.9 Å away. The perfect crystal's cell has 128 sites, and meshes that are about as dense. A learned potential proposed the defect's forms and the hops between them, some of several atoms at once, within about 4.5 Å of the boundary. An optimiser of ours then relaxed on r²SCAN's forces the forms that might be lowest, and the forms and saddles of the lowest routes, aiming at 0.03 eV/Å, on 4 k-points and with a Gaussian smearing of 0.25 eV. Those runs had no spin. It passed by those of the host's hops that the potential, corrected by the case's DFT results, put about 0.3 eV or more under their route's top. For some lesser hop it found only a path that stays under the route's top, and no saddle. Hops in which atoms pass from site to site in a ring round the cell were left out. Each relaxed hop was traced from end to end, in steps that move no atom by more than about 1 Å, so a short one may have no points but its ends and its top. No frequencies were calculated. Each energy is a single point on 26 k-points, with a search for lower electronic states, extrapolated from a smearing of 0.15 eV. There the program solves a few k-points and interpolates to the rest, and the search's trials take a coarser mesh. The other methods are such single points on r²SCAN's deciding structures, on 26 k-points, scaled to their own volume of Mo: PBEsol (300 eV, lengths × 0.9932) and RPBE (300 eV, lengths × 1.008). Lengths, charges and moments are r²SCAN's. A route is a chain of hops that carries Si on without end, at least partly along the named direction, and its migration barrier is its highest point over that defect's lowest form. A guest and its vacancy or extra atom travel together, within about half the cell's width, so routes on which they part are left out. Each activation energy counts from the lowest state in its own cell, so where the boundary binds the mover it can have a higher one than the crystal and still carry more. An activation energy adds the cost of forming that defect from the lowest state of Si in the same cell, with the host's atoms taken from or given to the perfect crystal.", "known_errors": "In random cases without a gap, a second search, twice as hard and on another potential, changed the easiest direction's value by 0.03 eV on average (2% of the mean value), and by over 0.1 eV in 4 of 32, and the other direction's by 0.02 eV on average (1% of the mean value), and by over 0.1 eV in 3 of 32. In tests, mostly of metals' grain boundaries, a new search in a cell of about twice the area changed the easiest direction's value by 0.15 eV on average (8% of the mean value), and by over 0.1 eV in 7 of 12, and the other direction's by 0.13 eV on average (6% of the mean value), and by over 0.1 eV in 3 of 11. One ordered boundary or interface at 0 K isn't a real one, which is more disordered and has many routes.", "lab_check": "This sort missed its lab check, of activation energies in metals. Differences between guests in one metal were off by 0.41 eV, or 148% of their measured size. Differences between metals' self-diffusion were off by 0.50 eV, or 54% of their measured size. Most guests' measurements are of the triple product, which includes segregation, and were compared with the route's top over the guest in the perfect crystal. The median of three of our higher-energy boundaries stood for a polycrystal. Each was taken in its easiest direction, though a real polycrystal needs the harder ones too.", "clean_boundary": {"method": "r²SCAN", "crystal": "bcc", "sigma": 7, "disorientation_deg": 38.21, "energy_J_m2": 1.988, "excess_volume_A": 0.24, "work_of_separation_J_m2": 4.53, "roomiest_hole_radius_A": 2.08, "roomiest_hole_radius_in_the_bulk_A": 1.76, "repeat_in_coincidence_cells": 1, "found_by": "A search of 2,444 trials on interatomic potentials, ranked by the learned PET-MAD, varied the grains' slide, the boundary's number of atoms and its repeat, at the crystal's composition. r²SCAN relaxed the lowest candidates, and this is the lowest of those that ended soundly, or the simplest that ties with it."}, "in_the_perfect_crystal": [{"defect": "Si on a site", "searched": {"PET-MAD": {"starts": 5, "forms": 1}, "r²SCAN": {"forms": 1}}, "forms": [{"form": "A", "Si": {"neighbours_A": {"Mo": [2.73, 2.74, 2.74, 2.74, 2.74, 2.74, 2.74, 2.74, 3.11, 3.11, 3.11, 3.11, 3.11, 3.11]}, "next_atom_beyond_those_A": 4.46, "Voronoi_volume_A3": 15.6, "from_the_nearest_Mo_site_A": 0.0, "Bader_charge_e": -0.56}, "over_the_lowest_form_eV": {"r²SCAN": 0.0}}], "lowest_form_over_the_lowest_state_of_Si_here_eV": {"r²SCAN": 0.0, "PBEsol": 0.0, "RPBE": 0.0}}, {"defect": "Si in place of Mo, with one Mo vacancy", "searched": {"PET-MAD": {"starts": 25, "forms": 6, "paths": 15}, "r²SCAN": {"forms": 2, "paths": 2}}, "forms": [{"form": "A", "Si": {"neighbours_A": {"Mo": [2.7, 2.7, 2.7, 2.76, 2.76, 2.76, 2.83, 3.02, 3.02, 3.02, 3.18, 3.18, 3.18]}, "next_atom_beyond_those_A": 4.35, "Voronoi_volume_A3": 17.2, "from_the_nearest_Mo_site_A": 0.11, "Bader_charge_e": -0.55}, "emptiest_Mo_site_before_it_was_emptied": {"neighbours_A": {"Mo": [2.73, 2.73, 2.73, 2.73, 2.73, 2.73, 2.73, 2.73, 3.15, 3.15, 3.15, 3.15, 3.15, 3.15]}, "next_atom_beyond_those_A": 4.46, "Voronoi_volume_A3": 15.6}, "nearest_atom_to_that_site_now_A": 2.62, "Si_to_that_A": 2.62, "over_the_lowest_form_eV": {"r²SCAN": 0.0}}, {"form": "B", "Si": {"neighbours_A": {"Mo": [2.72, 2.72, 2.72, 2.72, 2.74, 2.74, 2.74, 2.74, 3.1, 3.1, 3.1, 3.1, 3.13]}, "next_atom_beyond_those_A": 4.42, "Voronoi_volume_A3": 15.8, "from_the_nearest_Mo_site_A": 0.01, "Bader_charge_e": -0.62}, "emptiest_Mo_site_before_it_was_emptied": {"neighbours_A": {"Mo": [2.73, 2.73, 2.73, 2.73, 2.73, 2.73, 2.73, 2.73, 3.15, 3.15, 3.15, 3.15, 3.15, 3.15]}, "next_atom_beyond_those_A": 4.46, "Voronoi_volume_A3": 15.6}, "nearest_atom_to_that_site_now_A": 2.71, "Si_to_that_A": 3.14, "over_the_lowest_form_eV": {"r²SCAN": 0.19}}], "lowest_form_over_the_lowest_state_of_Si_here_eV": {"r²SCAN": 2.87, "PBEsol": 2.83, "RPBE": 2.6}, "main_hops": [{"hop": 1, "between_forms": ["A", "A"], "atoms_that_move_A": [["Si", 2.51]], "Si_at_the_top": {"neighbours_A": {"Mo": [2.61, 2.61, 2.61, 2.61, 2.61, 2.61]}, "next_atom_beyond_those_A": 3.41, "Voronoi_volume_A3": 18.9, "Bader_charge_e": -0.37}, "top_over_its_two_ends_eV": {"r²SCAN": [0.58, 0.58]}, "top_over_the_lowest_form_eV": {"r²SCAN": 0.58}}, {"hop": 2, "between_forms": ["A", "B"], "atoms_that_move_A": [["Mo", 2.66]], "Mo_at_the_top": {"neighbours_A": {"Mo": [2.62, 2.62, 2.69, 2.72, 2.72], "Si": [2.66]}, "next_atom_beyond_those_A": 3.2, "Voronoi_volume_A3": 19.2, "Bader_charge_e": 0.17}, "top_over_its_two_ends_eV": {"r²SCAN": [1.37, 1.17]}, "top_over_the_lowest_form_eV": {"r²SCAN": 1.37}}], "lowest_route_in_any_direction": {"hops_in_a_repeat": 5, "repeat_A": 2.74, "highest_hop": 2, "migration_barrier_eV": {"r²SCAN": 1.37, "PBEsol": 1.24, "RPBE": 1.19}}}, {"defect": "Si as an interstitial, or on a site beside an interstitial Mo atom", "not_calculated": "The learned potential put this defect's forms, and any routes that it found, over 1 eV above another's."}], "at_the_boundary": [{"defect": "Si on a site", "searched": {"PET-MAD": {"starts": 26, "forms": 10}, "r²SCAN": {"forms": 2}}, "forms": [{"form": "A", "Si": {"height_A": 0.58, "neighbours_A": {"Mo": [2.5, 2.53, 2.58, 2.67, 2.69, 2.72, 2.74, 2.86, 2.95, 2.98, 3.07, 3.12]}, "next_atom_beyond_those_A": 4.0, "Voronoi_volume_A3": 14.7, "from_the_nearest_Mo_site_A": 0.11, "Bader_charge_e": -0.61}, "over_the_lowest_form_eV": {"r²SCAN": 0.0}}, {"form": "B", "Si": {"height_A": 1.87, "neighbours_A": {"Mo": [2.52, 2.53, 2.65, 2.66, 2.68, 2.69, 2.76, 2.81, 2.93, 2.98, 3.0, 3.24]}, "next_atom_beyond_those_A": 3.91, "Voronoi_volume_A3": 14.8, "from_the_nearest_Mo_site_A": 0.18, "Bader_charge_e": -0.61}, "over_the_lowest_form_eV": {"r²SCAN": 0.08}}], "lowest_form_over_the_lowest_state_of_Si_here_eV": {"r²SCAN": 0.0, "PBEsol": 0.0, "RPBE": 0.0}}, {"defect": "Si in place of Mo, with one Mo vacancy", "searched": {"PET-MAD": {"starts": 292, "forms": 314, "paths": 799}, "r²SCAN": {"forms": 27, "paths": 22, "further_tops_looked_at": 35}}, "forms": [{"form": "A", "Si": {"height_A": 0.61, "neighbours_A": {"Mo": [2.48, 2.49, 2.55, 2.63, 2.69, 2.72, 2.73, 2.82, 2.95, 3.06, 3.08]}, "next_atom_beyond_those_A": 4.03, "Voronoi_volume_A3": 14.8, "from_the_nearest_Mo_site_A": 0.16, "Bader_charge_e": -0.64}, "emptiest_Mo_site_before_it_was_emptied": {"height_A": 0.54, "neighbours_A": {"Mo": [2.5, 2.57, 2.64, 2.73, 2.73, 2.73, 2.77, 2.94, 3.05, 3.05, 3.09, 3.14]}, "next_atom_beyond_those_A": 3.86, "Voronoi_volume_A3": 15.5}, "nearest_atom_to_that_site_now_A": 2.16, "Si_to_that_A": 2.71, "over_the_lowest_form_eV": {"r²SCAN": 0.0}}, {"form": "B", "Si": {"height_A": 0.6, "neighbours_A": {"Mo": [2.46, 2.49, 2.56, 2.63, 2.64, 2.69, 2.88, 2.88, 2.96, 3.0, 3.01]}, "next_atom_beyond_those_A": 4.05, "Voronoi_volume_A3": 15.0, "from_the_nearest_Mo_site_A": 0.17, "Bader_charge_e": -0.61}, "emptiest_Mo_site_before_it_was_emptied": {"height_A": 0.54, "neighbours_A": {"Mo": [2.5, 2.57, 2.64, 2.73, 2.73, 2.73, 2.77, 2.94, 3.05, 3.05, 3.09, 3.14]}, "next_atom_beyond_those_A": 3.86, "Voronoi_volume_A3": 15.5}, "nearest_atom_to_that_site_now_A": 2.25, "Si_to_that_A": 2.74, "over_the_lowest_form_eV": {"r²SCAN": 0.15}}, {"form": "C", "Si": {"height_A": 0.62, "neighbours_A": {"Mo": [2.44, 2.49, 2.54, 2.59, 2.65, 2.71, 2.74, 2.86, 2.93, 3.0, 3.06]}, "next_atom_beyond_those_A": 3.99, "Voronoi_volume_A3": 14.4, "from_the_nearest_Mo_site_A": 0.15, "Bader_charge_e": -0.65}, "emptiest_Mo_site_before_it_was_emptied": {"height_A": 1.78, "neighbours_A": {"Mo": [2.5, 2.59, 2.65, 2.7, 2.73, 2.73, 2.76, 2.94, 3.05, 3.05, 3.1, 3.24]}, "next_atom_beyond_those_A": 3.7, "Voronoi_volume_A3": 15.7}, "nearest_atom_to_that_site_now_A": 1.99, "Si_to_that_A": 3.05, "over_the_lowest_form_eV": {"r²SCAN": 0.28}}, {"form": "D", "Si": {"height_A": 0.53, "neighbours_A": {"Mo": [2.51, 2.56, 2.58, 2.67, 2.74, 2.76, 2.77, 2.95, 2.98, 3.08, 3.08]}, "next_atom_beyond_those_A": 4.0, "Voronoi_volume_A3": 16.3, "from_the_nearest_Mo_site_A": 0.15, "Bader_charge_e": -0.59}, "emptiest_Mo_site_before_it_was_emptied": {"height_A": 0.75, "neighbours_A": {"Mo": [2.69, 2.73, 2.73, 2.76, 2.76, 2.77, 2.79, 2.81, 3.14, 3.14, 3.14, 3.21, 3.24]}, "next_atom_beyond_those_A": 3.9, "Voronoi_volume_A3": 16.4}, "nearest_atom_to_that_site_now_A": 2.56, "Si_to_that_A": 2.64, "over_the_lowest_form_eV": {"r²SCAN": 1.15}}, {"form": "E", "Si": {"height_A": 2.42, "neighbours_A": {"Mo": [2.65, 2.65, 2.7, 2.73, 2.75, 2.78, 2.8, 2.95, 3.06, 3.07, 3.08, 3.27]}, "next_atom_beyond_those_A": 3.48, "Voronoi_volume_A3": 16.6, "from_the_nearest_Mo_site_A": 0.12, "Bader_charge_e": -0.53}, "emptiest_Mo_site_before_it_was_emptied": {"height_A": 1.78, "neighbours_A": {"Mo": [2.5, 2.59, 2.65, 2.7, 2.73, 2.73, 2.76, 2.94, 3.05, 3.05, 3.1, 3.24]}, "next_atom_beyond_those_A": 3.7, "Voronoi_volume_A3": 15.7}, "nearest_atom_to_that_site_now_A": 2.19, "Si_to_that_A": 4.53, "over_the_lowest_form_eV": {"r²SCAN": 1.51}}, {"form": "F", "Si": {"height_A": 2.44, "neighbours_A": {"Mo": [2.65, 2.67, 2.74, 2.74, 2.74, 2.75, 2.78, 2.97, 3.06, 3.07, 3.07, 3.23]}, "next_atom_beyond_those_A": 3.51, "Voronoi_volume_A3": 16.8, "from_the_nearest_Mo_site_A": 0.12, "Bader_charge_e": -0.54}, "emptiest_Mo_site_before_it_was_emptied": {"height_A": 1.78, "neighbours_A": {"Mo": [2.5, 2.59, 2.65, 2.7, 2.73, 2.73, 2.76, 2.94, 3.05, 3.05, 3.1, 3.24]}, "next_atom_beyond_those_A": 3.7, "Voronoi_volume_A3": 15.7}, "nearest_atom_to_that_site_now_A": 2.19, "Si_to_that_A": 4.43, "over_the_lowest_form_eV": {"r²SCAN": 1.62}}, {"form": "G", "Si": {"height_A": 2.41, "neighbours_A": {"Mo": [2.63, 2.65, 2.71, 2.74, 2.76, 2.81, 2.99, 3.03, 3.05, 3.12, 3.24]}, "next_atom_beyond_those_A": 3.51, "Voronoi_volume_A3": 18.6, "from_the_nearest_Mo_site_A": 0.12, "Bader_charge_e": -0.57}, "emptiest_Mo_site_before_it_was_emptied": {"height_A": 0.75, "neighbours_A": {"Mo": [2.69, 2.73, 2.73, 2.76, 2.76, 2.77, 2.79, 2.81, 3.14, 3.14, 3.14, 3.21, 3.24]}, "next_atom_beyond_those_A": 3.9, "Voronoi_volume_A3": 16.4}, "nearest_atom_to_that_site_now_A": 2.62, "Si_to_that_A": 2.65, "over_the_lowest_form_eV": {"r²SCAN": 2.04}}, {"form": "H", "Si": {"height_A": 0.86, "neighbours_A": {"Mo": [2.67, 2.72, 2.79, 2.8, 2.84, 2.85, 2.93, 2.94, 2.99, 3.06, 3.23, 3.43]}, "next_atom_beyond_those_A": 3.93, "Voronoi_volume_A3": 18.8, "from_the_nearest_Mo_site_A": 0.24, "Bader_charge_e": -0.57}, "emptiest_Mo_site_before_it_was_emptied": {"height_A": 2.34, "neighbours_A": {"Mo": [2.65, 2.69, 2.72, 2.73, 2.73, 2.81, 2.83, 3.05, 3.14, 3.15, 3.2, 3.25]}, "next_atom_beyond_those_A": 3.42, "Voronoi_volume_A3": 17.1}, "nearest_atom_to_that_site_now_A": 2.45, "Si_to_that_A": 2.45, "over_the_lowest_form_eV": {"r²SCAN": 2.04}}], "lowest_form_over_the_lowest_state_of_Si_here_eV": {"r²SCAN": 1.28, "PBEsol": 1.29, "RPBE": 1.2}, "main_hops": [{"hop": 1, "between_forms": ["B", "A"], "atoms_that_move_A": [["Si", 2.71]], "Si_at_the_top": {"height_A": 0.62, "neighbours_A": {"Mo": [2.38, 2.4, 2.51, 2.54, 2.57]}, "next_atom_beyond_those_A": 3.06, "Voronoi_volume_A3": 16.7, "Bader_charge_e": -0.47}, "top_over_its_two_ends_eV": {"r²SCAN": [0.95, 1.1]}, "top_over_the_lowest_form_eV": {"r²SCAN": 1.1}}, {"hop": 2, "between_forms": ["D", "C"], "atoms_that_move_A": [["Mo", 2.64]], "Mo_at_the_top": {"height_A": 1.39, "neighbours_A": {"Mo": [2.47, 2.6, 2.62, 2.65, 2.83, 3.04], "Si": [2.57]}, "next_atom_beyond_those_A": 3.23, "Voronoi_volume_A3": 18.2, "Bader_charge_e": 0.09}, "top_over_its_two_ends_eV": {"r²SCAN": [0.61, 1.49]}, "top_over_the_lowest_form_eV": {"r²SCAN": 1.77}}, {"hop": 3, "between_forms": ["G", "H"], "atoms_that_move_A": [["Si", 2.42]], "Si_at_the_top": {"height_A": 1.29, "neighbours_A": {"Mo": [2.61, 2.64, 2.74, 2.77, 2.8, 2.8]}, "next_atom_beyond_those_A": 3.14, "Voronoi_volume_A3": 20.2, "Bader_charge_e": -0.49}, "top_over_its_two_ends_eV": {"r²SCAN": [0.28, 0.28]}, "top_over_the_lowest_form_eV": {"r²SCAN": 2.32}}, {"hop": 4, "between_forms": ["one that isn't listed", "one that isn't listed"], "atoms_that_move_A": [["Mo", 2.22]], "Mo_at_the_top": {"height_A": 1.34, "neighbours_A": {"Mo": [2.66, 2.75, 2.79, 2.86, 2.92, 2.99, 3.29], "Si": [2.72]}, "next_atom_beyond_those_A": 3.45, "Voronoi_volume_A3": 20.5, "Bader_charge_e": 0.13}, "top_over_the_lowest_form_eV": {"r²SCAN": 2.65}}, {"hop": 5, "between_forms": ["E", "F"], "atoms_that_move_A": [["Mo", 2.69]], "Mo_at_the_top": {"height_A": 1.74, "neighbours_A": {"Mo": [2.39, 2.51, 2.54, 2.72, 2.75, 2.86]}, "next_atom_beyond_those_A": 3.1, "Voronoi_volume_A3": 18.1, "Bader_charge_e": 0.01}, "top_over_its_two_ends_eV": {"r²SCAN": [1.19, 1.08]}, "top_over_the_lowest_form_eV": {"r²SCAN": 2.7}}, {"hop": 6, "between_forms": ["one that isn't listed", "G"], "atoms_that_move_A": [["Mo", 2.74]], "Mo_at_the_top": {"height_A": 0.26, "neighbours_A": {"Mo": [2.49, 2.53, 2.59, 2.73, 2.86, 2.99, 3.03]}, "next_atom_beyond_those_A": 3.14, "Voronoi_volume_A3": 18.7, "Bader_charge_e": 0.08}, "top_over_the_lowest_form_eV": {"r²SCAN": 2.7}}], "lowest_route_along_[-111]": {"hops_in_a_repeat": 5, "repeat_A": {"[-111]": 2.73, "[1-45]": 0.0}, "highest_hop": 2, "migration_barrier_eV": {"r²SCAN": 1.77, "PBEsol": 1.69, "RPBE": 1.55}}, "lowest_route_along_[1-45]": {"hops_in_a_repeat": 22, "repeat_A": {"[-111]": 1.82, "[1-45]": 6.81}, "highest_hop": 6, "migration_barrier_eV": {"r²SCAN": 2.7, "PBEsol": 2.58, "RPBE": 2.44}}}, {"defect": "Si as an interstitial, or on a site beside an interstitial Mo atom", "searched": {"PET-MAD": {"starts": 225, "forms": 81, "paths": 918}, "r²SCAN": {"forms": 14, "paths": 9, "further_tops_looked_at": 8}}, "forms": [{"form": "A", "Si": {"height_A": 0.66, "neighbours_A": {"Mo": [2.3, 2.41, 2.44, 2.55, 2.59, 2.6, 2.67]}, "next_atom_beyond_those_A": 2.99, "Voronoi_volume_A3": 14.0, "from_the_nearest_Mo_site_A": 1.71, "Bader_charge_e": -0.44}, "over_the_lowest_form_eV": {"r²SCAN": 0.0}}, {"form": "B", "Si": {"height_A": 0.51, "neighbours_A": {"Mo": [2.42, 2.43, 2.5, 2.58, 2.61, 2.63, 2.7, 2.78, 2.79, 3.03]}, "next_atom_beyond_those_A": 3.34, "Voronoi_volume_A3": 13.7, "from_the_nearest_Mo_site_A": 0.57, "Bader_charge_e": -0.57}, "Mo_atom_farthest_off_a_site": {"height_A": 0.39, "neighbours_A": {"Mo": [2.34, 2.46, 2.54, 2.62, 2.82, 2.97], "Si": [2.43]}, "next_atom_beyond_those_A": 3.13, "Voronoi_volume_A3": 15.4, "from_the_nearest_Mo_site_A": 1.84}, "Si_to_that_A": 2.43, "host_atoms_well_off_their_sites": 1, "over_the_lowest_form_eV": {"r²SCAN": 0.94}}, {"form": "C", "Si": {"height_A": 0.85, "neighbours_A": {"Mo": [2.61, 2.65, 2.68, 2.75, 2.76, 2.77, 2.8, 2.94, 2.97, 2.97, 3.14, 3.27]}, "next_atom_beyond_those_A": 3.51, "Voronoi_volume_A3": 16.2, "from_the_nearest_Mo_site_A": 0.22, "Bader_charge_e": -0.54}, "Mo_atom_farthest_off_a_site": {"height_A": 0.64, "neighbours_A": {"Mo": [2.29, 2.42, 2.57, 2.59, 2.8, 2.93], "Si": [2.65]}, "next_atom_beyond_those_A": 2.97, "Voronoi_volume_A3": 15.0, "from_the_nearest_Mo_site_A": 1.63}, "Si_to_that_A": 2.65, "host_atoms_well_off_their_sites": 1, "over_the_lowest_form_eV": {"r²SCAN": 1.65}}], "lowest_form_over_the_lowest_state_of_Si_here_eV": {"r²SCAN": 0.86, "PBEsol": 0.91, "RPBE": 0.77}, "main_hops": [{"hop": 1, "between_forms": ["A", "A"], "atoms_that_move_A": [["Si", 2.73]], "Si_at_the_top": {"height_A": 0.62, "neighbours_A": {"Mo": [2.29, 2.35, 2.48, 2.56, 2.58, 2.58]}, "next_atom_beyond_those_A": 2.9, "Voronoi_volume_A3": 14.4, "Bader_charge_e": -0.41}, "top_over_its_two_ends_eV": {"r²SCAN": [0.34, 0.34]}, "top_over_the_lowest_form_eV": {"r²SCAN": 0.34}}, {"hop": 2, "between_forms": ["C", "B"], "atoms_that_move_A": [["Si", 2.57], ["Mo", 2.36], ["Mo", 2.0]], "Si_at_the_top": {"height_A": 0.12, "neighbours_A": {"Mo": [2.35, 2.37, 2.42, 2.43, 2.56, 2.66, 2.71, 2.72]}, "next_atom_beyond_those_A": 3.28, "Voronoi_volume_A3": 13.7, "Bader_charge_e": -0.45}, "top_over_its_two_ends_eV": {"r²SCAN": [1.48, 2.2]}, "top_over_the_lowest_form_eV": {"r²SCAN": 3.14}}], "lowest_route_along_[-111]": {"hops_in_a_repeat": 1, "repeat_A": {"[-111]": 2.73, "[1-45]": 0.0}, "highest_hop": 1, "migration_barrier_eV": {"r²SCAN": 0.34, "PBEsol": 0.29, "RPBE": 0.28}}, "lowest_route_along_[1-45]": {"hops_in_a_repeat": 11, "repeat_A": {"[-111]": 1.82, "[1-45]": 6.81}, "highest_hop": 2, "migration_barrier_eV": {"r²SCAN": 3.14, "PBEsol": 3.14, "RPBE": 2.92}}}], "result": {"in the perfect crystal": {"carried_in_r²SCAN_by": "Si in place of Mo, with one Mo vacancy", "activation_energy_eV": {"r²SCAN": 4.24, "PBEsol": 4.07, "RPBE": 3.79}}, "along [-111]": {"carried_in_r²SCAN_by": "Si as an interstitial, or on a site beside an interstitial Mo atom", "activation_energy_eV": {"r²SCAN": 1.2, "PBEsol": 1.21, "RPBE": 1.05}}, "along [1-45]": {"carried_in_r²SCAN_by": "Si in place of Mo, with one Mo vacancy", "activation_energy_eV": {"r²SCAN": 3.99, "PBEsol": 3.88, "RPBE": 3.64}}, "segregation_energy_eV_negative_if_bound": {"r²SCAN": -1.01, "PBEsol": -0.92, "RPBE": -0.91}, "easiest_top_over_the_lowest_state_in_the_perfect_crystal_eV": {"r²SCAN": 0.19, "PBEsol": 0.29, "RPBE": 0.14}, "easiest_direction_less_the_perfect_crystal_eV": {"r²SCAN": -3.04, "PBEsol": -2.86, "RPBE": -2.74}, "agreement": "The methods agree on the sign. In r²SCAN, PBEsol and RPBE the activation energy is lower along the boundary. They span 0.30 eV, or 10% of the largest.", "with_the_segregation_energy_counted": {"about": "That difference plus the segregation energy is the change in the activation energy of the flux of Si, while it's dilute and in equilibrium with the perfect crystal. A strongly bound one soon fills its sites, and then gains less.", "easiest_direction_less_the_perfect_crystal_eV": {"r²SCAN": -4.05, "PBEsol": -3.79, "RPBE": -3.65}, "agreement": "The methods agree on the sign. In r²SCAN, PBEsol and RPBE that flux has a lower activation energy along the boundary. They span 0.40 eV, or 10% of the largest."}, "log10_rates": {"about": "The common logarithm of (kT/h) exp(−E/kT), per second, with that activation energy as E. The prefactor is assumed, and entropies and correlation are left out, so it may be off by a few powers of ten.", "at_100_C": {"easiest direction": {"r²SCAN": -3.3, "PBEsol": -3.5, "RPBE": -1.3, "spread": 2.2}, "perfect crystal": {"r²SCAN": -44.4, "PBEsol": -42.1, "RPBE": -38.3, "spread": 6.1}}, "at_400_C": {"easiest direction": {"r²SCAN": 4.2, "PBEsol": 4.1, "RPBE": 5.3, "spread": 1.2}, "perfect crystal": {"r²SCAN": -18.6, "PBEsol": -17.3, "RPBE": -15.2, "spread": 3.4}}}}, "structures": {"of": "Si as an interstitial, or on a site beside an interstitial Mo atom, at the boundary, relaxed in r²SCAN", "cell_A": [[7.2764, 6.8065, 0.0], [-6.3669, 6.8065, 0.0], [0.0, 0.0, 25.7458]], "boundary_at_z_A": 12.87, "symbols": "Mo Mo Mo Mo Mo Mo Mo Mo Mo Mo Mo Mo Mo Mo Mo Mo Mo Mo Mo Mo Mo Mo Mo Mo Mo Mo Mo Mo Mo Mo Mo Mo Mo Mo Mo Mo Mo Mo Mo Mo Mo Mo Mo Mo Mo Mo Mo Mo Mo Mo Mo Mo Mo Mo Mo Mo Mo Mo Mo Mo Mo Mo Mo Mo Mo Mo Mo Mo Mo Mo Mo Mo Mo Mo Mo Mo Mo Mo Mo Mo Mo Mo Mo Mo Mo Mo Mo Mo Mo Mo Mo Mo Mo Mo Mo Mo Mo Mo Mo Mo Mo Mo Mo Mo Mo Mo Mo Mo Mo Mo Mo Mo Mo Mo Mo Mo Mo Mo Mo Mo Mo Mo Mo Mo Mo Mo Mo Mo Mo Mo Mo Mo Mo Mo Mo Mo Mo Mo Mo Mo Mo Mo Mo Mo Mo Mo Mo Mo Mo Mo Si", "lowest_form_A": [[-1.8, 7.96, 0.54], [-2.78, 10.48, 0.94], [-3.6, 8.12, 23.96], [-3.68, 12.5, 25.0], [1.83, 1.16, 0.54], [0.86, 3.67, 0.94], [0.04, 1.31, 23.96], [-0.04, 5.7, 25.0], [0.92, 7.96, 0.54], [-0.05, 10.48, 0.94], [-0.87, 8.12, 23.96], [-0.95, 12.5, 25.0], [3.65, 7.96, 0.54], [2.68, 10.48, 0.94], [1.86, 8.12, 23.96], [1.78, 12.5, 25.0], [6.38, 7.96, 0.54], [5.41, 10.48, 0.94], [4.58, 8.12, 23.96], [4.51, 12.5, 25.0], [-3.64, 12.82, 2.03], [-3.65, 8.52, 2.88], [-1.82, 10.91, 3.61], [-2.74, 13.35, 4.51], [-2.73, 8.99, 5.33], [-3.63, 11.41, 6.15], [-3.64, 7.05, 7.01], [-1.8, 9.48, 7.86], [-2.7, 11.91, 8.64], [-2.7, 7.55, 9.53], [-3.53, 9.95, 10.36], [-1.83, 12.41, 11.05], [-1.76, 7.94, 12.12], [-2.72, 9.88, 13.9], [-1.83, 7.57, 14.94], [-1.83, 11.87, 15.79], [-3.63, 9.48, 16.62], [-2.74, 7.06, 17.45], [-2.73, 11.43, 18.29], [-1.82, 9.01, 19.11], [-1.83, 13.38, 19.95], [-3.64, 10.96, 20.83], [-2.73, 8.55, 21.6], [-2.74, 12.89, 22.45], [-1.83, 10.52, 23.43], [-0.01, 6.01, 2.03], [-0.01, 1.71, 2.88], [1.82, 4.1, 3.61], [0.9, 6.54, 4.51], [0.9, 2.18, 5.33], [-0.0, 4.61, 6.14], [-0.0, 0.24, 7.01], [1.85, 2.67, 7.83], [0.92, 5.12, 8.59], [0.93, 0.74, 9.51], [-0.02, 3.12, 10.2], [1.83, 5.67, 10.95], [1.86, 1.19, 12.09], [-0.03, 5.66, 13.42], [0.82, 3.06, 14.4], [1.8, 0.71, 14.97], [1.81, 5.1, 15.84], [-0.06, 2.66, 16.69], [0.9, 0.24, 17.46], [0.91, 4.63, 18.31], [1.82, 2.2, 19.12], [1.82, 6.58, 19.95], [-0.0, 4.15, 20.83], [0.9, 1.74, 21.6], [0.9, 6.09, 22.46], [1.81, 3.72, 23.43], [-0.91, 12.82, 2.03], [-0.92, 8.52, 2.88], [0.91, 10.91, 3.62], [-0.01, 13.34, 4.51], [-0.01, 8.99, 5.34], [-0.9, 11.41, 6.16], [-0.91, 7.06, 7.01], [0.9, 9.5, 7.9], [0.02, 11.9, 8.67], [0.0, 7.58, 9.54], [-0.87, 9.95, 10.53], [0.88, 12.41, 11.07], [0.98, 7.95, 12.15], [-0.95, 12.41, 13.39], [0.0, 9.91, 13.86], [0.89, 7.57, 14.93], [0.89, 11.88, 15.78], [-0.93, 9.49, 16.54], [-0.01, 7.07, 17.44], [-0.0, 11.42, 18.27], [0.9, 9.02, 19.09], [0.9, 13.37, 19.95], [-0.91, 10.96, 20.82], [-0.0, 8.55, 21.59], [-0.01, 12.89, 22.45], [0.9, 10.52, 23.42], [1.81, 12.82, 2.03], [1.81, 8.52, 2.88], [3.64, 10.9, 3.61], [2.71, 13.35, 4.51], [2.71, 8.99, 5.35], [1.82, 11.41, 6.17], [1.82, 7.07, 7.01], [3.63, 9.5, 7.89], [2.74, 11.89, 8.68], [2.74, 7.61, 9.52], [1.84, 9.96, 10.54], [3.62, 12.37, 11.07], [3.72, 7.95, 12.13], [1.79, 12.43, 13.4], [2.74, 9.92, 13.88], [3.6, 7.55, 14.91], [3.63, 11.89, 15.79], [1.79, 9.5, 16.53], [2.72, 7.07, 17.44], [2.72, 11.42, 18.27], [3.62, 9.01, 19.09], [3.63, 13.38, 19.96], [1.82, 10.96, 20.82], [2.72, 8.55, 21.59], [2.72, 12.89, 22.46], [3.63, 10.52, 23.42], [4.54, 12.82, 2.03], [4.54, 8.52, 2.88], [6.36, 10.91, 3.61], [5.44, 13.35, 4.51], [5.44, 8.99, 5.34], [4.54, 11.42, 6.16], [4.54, 7.05, 7.01], [6.35, 9.48, 7.83], [5.45, 11.92, 8.64], [5.46, 7.56, 9.52], [4.56, 9.94, 10.52], [6.37, 12.32, 11.06], [6.45, 8.02, 12.18], [4.54, 12.44, 13.4], [5.43, 9.92, 13.94], [6.32, 7.53, 14.97], [6.33, 11.9, 15.85], [4.51, 9.49, 16.55], [5.43, 7.04, 17.44], [5.44, 11.44, 18.3], [6.34, 9.01, 19.12], [6.36, 13.38, 19.95], [4.54, 10.96, 20.82], [5.45, 8.55, 21.59], [5.45, 12.9, 22.46], [6.36, 10.52, 23.43], [-3.68, 12.33, 13.41], [-5.2, 10.49, 12.21]], "top_of_the_easiest_route_A": [[-1.8, 7.96, 0.54], [-2.78, 10.48, 0.94], [-3.6, 8.12, 23.96], [-3.68, 12.5, 25.0], [1.83, 1.16, 0.54], [0.86, 3.67, 0.94], [0.04, 1.31, 23.96], [-0.04, 5.7, 25.0], [0.92, 7.96, 0.54], [-0.05, 10.48, 0.94], [-0.87, 8.12, 23.96], [-0.95, 12.5, 25.0], [3.65, 7.96, 0.54], [2.68, 10.48, 0.94], [1.86, 8.12, 23.96], [1.78, 12.5, 25.0], [6.38, 7.96, 0.54], [5.41, 10.48, 0.94], [4.58, 8.12, 23.96], [4.51, 12.5, 25.0], [-3.65, 12.81, 2.03], [-3.66, 8.5, 2.87], [-1.83, 10.89, 3.61], [-2.76, 13.33, 4.51], [-2.76, 8.96, 5.32], [-3.66, 11.39, 6.13], [-3.67, 7.01, 7.0], [-1.81, 9.44, 7.8], [-2.74, 11.9, 8.6], [-2.74, 7.49, 9.5], [-3.66, 9.88, 10.02], [-1.9, 12.31, 11.04], [-1.87, 8.03, 12.09], [-2.6, 9.92, 14.31], [-1.78, 7.56, 14.98], [-1.79, 11.95, 15.84], [-3.64, 9.51, 16.64], [-2.71, 7.08, 17.46], [-2.71, 11.46, 18.3], [-1.8, 9.04, 19.12], [-1.81, 13.4, 19.95], [-3.62, 10.98, 20.83], [-2.72, 8.57, 21.6], [-2.73, 12.9, 22.46], [-1.82, 10.53, 23.43], [-0.02, 6.01, 2.03], [-0.03, 1.7, 2.88], [1.8, 4.09, 3.6], [0.87, 6.53, 4.51], [0.86, 2.15, 5.33], [-0.04, 4.58, 6.15], [-0.04, 0.21, 7.02], [1.76, 2.63, 7.76], [0.87, 5.08, 8.62], [0.88, 0.72, 9.53], [-0.01, 3.11, 10.51], [1.76, 5.58, 11.02], [1.81, 1.14, 12.17], [-0.02, 5.66, 13.41], [0.88, 3.15, 14.04], [1.82, 0.78, 14.97], [1.82, 5.13, 15.85], [-0.01, 2.72, 16.56], [0.92, 0.28, 17.44], [0.92, 4.65, 18.3], [1.82, 2.23, 19.11], [1.83, 6.6, 19.96], [0.01, 4.17, 20.82], [0.91, 1.76, 21.59], [0.91, 6.1, 22.46], [1.82, 3.72, 23.42], [-0.93, 12.81, 2.03], [-0.93, 8.5, 2.87], [0.9, 10.89, 3.61], [-0.04, 13.33, 4.51], [-0.02, 8.97, 5.33], [-0.92, 11.39, 6.14], [-0.94, 7.02, 7.01], [0.88, 9.46, 7.88], [-0.02, 11.87, 8.67], [-0.03, 7.54, 9.53], [-0.9, 9.92, 10.44], [0.85, 12.34, 11.08], [0.91, 7.95, 12.14], [-0.95, 12.42, 13.4], [0.05, 9.93, 13.88], [0.92, 7.6, 14.96], [0.92, 11.91, 15.79], [-0.86, 9.51, 16.64], [0.02, 7.09, 17.46], [0.03, 11.46, 18.29], [0.93, 9.04, 19.12], [0.92, 13.4, 19.95], [-0.89, 10.98, 20.82], [0.01, 8.57, 21.6], [0.0, 12.9, 22.45], [0.9, 10.53, 23.43], [1.8, 12.81, 2.03], [1.8, 8.51, 2.88], [3.62, 10.89, 3.62], [2.69, 13.32, 4.51], [2.7, 8.97, 5.35], [1.8, 11.38, 6.17], [1.79, 7.04, 7.01], [3.6, 9.46, 7.91], [2.7, 11.86, 8.68], [2.7, 7.55, 9.54], [1.8, 9.91, 10.53], [3.58, 12.34, 11.08], [3.66, 7.93, 12.14], [1.8, 12.44, 13.41], [2.76, 9.94, 13.84], [3.65, 7.62, 14.95], [3.65, 11.92, 15.78], [1.82, 9.53, 16.55], [2.75, 7.1, 17.45], [2.75, 11.46, 18.27], [3.65, 9.04, 19.09], [3.65, 13.4, 19.95], [1.84, 10.98, 20.82], [2.74, 8.57, 21.59], [2.73, 12.9, 22.45], [3.63, 10.53, 23.42], [4.53, 12.81, 2.03], [4.52, 8.51, 2.88], [6.35, 10.89, 3.61], [5.42, 13.33, 4.51], [5.42, 8.97, 5.35], [4.52, 11.38, 6.17], [4.52, 7.04, 7.02], [6.32, 9.46, 7.9], [5.44, 11.86, 8.68], [5.43, 7.53, 9.56], [4.54, 9.92, 10.54], [6.32, 12.35, 11.07], [6.37, 7.92, 12.13], [4.53, 12.48, 13.4], [5.47, 9.96, 13.85], [6.36, 7.58, 14.92], [6.37, 11.93, 15.8], [4.55, 9.53, 16.54], [5.48, 7.1, 17.44], [5.47, 11.46, 18.28], [6.37, 9.04, 19.09], [6.38, 13.4, 19.96], [4.56, 10.97, 20.82], [5.46, 8.57, 21.59], [5.46, 12.9, 22.45], [6.36, 10.53, 23.42], [-3.67, 12.51, 13.47], [-3.66, 10.36, 12.25]]}, "run_times": ["search for forms and paths on the learned potential PET-MAD, 29 runs (127 to 151 atoms): 3 to 3,195 s each on 8 vCPUs (AMD EPYC, Intel Xeon).", "search for forms and paths on the learned potential PET-MAD, 2 runs (149 to 151 atoms): 3,235 to 9,343 s each on 16 vCPUs (AMD EPYC).", "force constants on the learned potential PET-MAD, from which DFT's optimiser starts, 25 runs (149 to 151 atoms): 31 to 199 s each on 8 vCPUs (AMD EPYC, Intel Xeon).", "r²SCAN relaxations of forms, paths and saddles in the DFT code, 33 runs (149 to 151 atoms): 15 to 232 s each on one H100.", "r²SCAN single point, with a search for lower electronic states, in the DFT code, 26 runs (127 to 151 atoms): 33 to 49 s each on one H100.", "PBEsol stresses of the perfect crystal, for its lattice, in the DFT code (1 atoms): 5 s on 16 vCPUs (AMD EPYC).", "PBEsol single point, with a search for lower electronic states, in the DFT code, 11 runs (127 to 151 atoms): 20 to 30 s each on one H100.", "RPBE stresses of the perfect crystal, for its lattice, in the DFT code (1 atoms): 4 s on 16 vCPUs (AMD EPYC).", "RPBE single point, with a search for lower electronic states, in the DFT code, 11 runs (127 to 151 atoms): 15 to 37 s each on one H100.", "r²SCAN single point, with a search for lower electronic states, in the DFT code, 2 runs (128 to 150 atoms): 265 to 811 s each on 16 vCPUs (AMD EPYC).", "PBEsol single point, with a search for lower electronic states, in the DFT code, 2 runs (128 to 150 atoms): 143 to 310 s each on 16 vCPUs (AMD EPYC).", "RPBE single point, with a search for lower electronic states, in the DFT code, 2 runs (128 to 150 atoms): 108 to 314 s each on 16 vCPUs (AMD EPYC).", "r²SCAN relaxations of forms, paths and saddles in the DFT code, 5 runs (127 to 128 atoms): 366 to 999 s each on 8 vCPUs (AMD EPYC, Intel Xeon)."]}